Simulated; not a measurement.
{"film": "amorphous In–Zn oxide (In:Zn = 5:1)", "defect": "an oxygen vacancy", "series": "Oxygen vacancies in amorphous In–Zn oxide (In:Zn = 5:1), from site to site", "method": "Plane-wave PAW DFT in our DFT code, at the one k-point (¼, ¼, ¼) and at the film's own fixed lattice. r²SCAN found the structures, with the middle of a smooth cutoff at 330 eV in the searches and then at 540 eV. HSE06, DD-PBE0 and HISS are single points at those structures, at 510 eV. DD-PBE0 has 1/ε∞ = 0.244 of exact exchange, by the film's calculated ε∞, and HISS is a double range-separated hybrid. An even number of electrons was relaxed without spin, and then tested for a lower magnetic state in r²SCAN, but in the hybrids only at saddles with a narrow gap. \"HSE06, relaxed\" is no single point, but has each structure converged again in HSE06. At each charge DFT relaxed starting structures about the site, and for a full shell that stayed there a learned potential proposed more. The lowest form at the site was taken, which needn't be the lowest in the cell. Where hops were searched, it then settled, step by step, into any lower minimum that it reaches with its electrons kept, either over less than 0.2 eV or, if that minimum is no hop away, by a way no higher than its lowest hop. Values are for the settled form unless they say otherwise. A vacancy lies at that O site of the perfect film which is left over when all O are matched to those by the least movement, so it can move while trapped electrons stay on some of the same metals. An ionised one often settles at another site, and its main level then includes that move. Annealing, which wasn't done, would let an ionised one find lower sites and the glass close up further about it, and so raise its levels. A hop moves an O or H by over 1.5 Å to another site, or changes what an H is bonded to. It keeps any trapped electrons at every minimum and saddle on its way, and in r²SCAN has a barrier back of at least 0.15 eV. Its barrier is r²SCAN's highest saddle over the start, with no zero-point energy or correction for images. Where it has several, those within 0.1 eV of that one were tested too, and some lower ones, as where its prefactor is large. Its rate adds the waiting time over any of them that lengthens the wait by a quarter or more in some method. An untested one may still be the slowest. A rate is along that one way, and counts no time in any minimum but the start. A hop's end may fall further. A single hop may be undone, so these aren't the activation energies of diffusion. Climbing-image nudged elastic bands (NEBs) ran towards the likeliest neighbouring minima. A saddle was sought at each hump, and any that converged was relaxed down both sides, until saddles, or NEBs with no hump, joined the two ends, or a few rounds had run. The lowest hops found are given, with each sort of end in turn. Rates are from harmonic transition-state theory with quantum modes and no thermal expansion, times Skodje and Truhlar's tunnelling factor for a parabolic barrier. A prefactor is one saddle's rate divided by exp(−barrier/kT), so it includes the zero-point energy, which the barrier leaves out. Every method's rate has r²SCAN's prefactor, in which any other mode within 15 cm⁻¹ of zero counts as 15. The modes are the whole cell's, at the lower cutoff. Structures and charges are r²SCAN's. In, Ga and Zn count as bonded to O within 2.65, 2.35 and 2.5 Å, and to H within 2.45, 2.2 and 2.25. A bond to O is broken or made if it passes that by 0.15 Å on both sides. Coordinates are in Å from the O, the vacant site, the H or the middle of two H.", "film's_making": "The film is modelled by 7 cubic, periodic and stoichiometric cells of 174 atoms, with no surface and no hydrogen of their own. A learned potential cooled each from a melt, at 30 K/ps from 1,900 to 700 K, at no pressure. Most compositions were cooled more slowly, but those like this one then tend to crystallise. 1 more of this film's cells was dropped for beginning to crystallise. r²SCAN relaxed the cells to zero pressure, though a cube keeps a shear stress of about 1 GPa, and aged them: it put a vacancy (neutral, and +2) or a proton at each O, or a hydride beside each metal atom, relaxed, undid that and relaxed again, and kept any form that was over 0.04 eV lower with no O–O or metal–metal bond. A wider search can still find lower ones. A sputtered or ALD film isn't made so, and its structure may differ.", "known_errors": "At 34 sites r²SCAN's search was repeated with twice the effort and another seed. Of their 50 lowest barriers, 37 stayed within 0.05 eV. The rest moved by a median of 24%, and three several-fold, mostly as the defect began in another form. At the full cutoff and with opposite finite differences, 12 hops' r²SCAN prefactors moved by 0.08 of a decade (root mean square; 20%), but the harmonic approximation itself wasn't tested. Converged again in cells eight times as large, in r²SCAN at the lower cutoff, 61 barriers moved by 0.10 eV (root mean square; 12% of their mean), and most where the defect rearranges the film widely. Nine more had saddles whose filled level lay over r²SCAN's conduction edge or within 0.3 eV of it, and at least four of those ionised. Even with their electrons kept at the defect, the nine fell by 25% on average (17% in HSE06 at those structures), and two by over 75%. At the same structures, 31 r²SCAN barriers differed in VASP by 0.05 eV (root mean square; 6%). Against the RPA at the same structures, 36 barriers of defects with H were on average 12% lower in r²SCAN, and 7 to 8% in HSE06 and DD-PBE0, while HISS's scattered by 12%. For 24 of bare vacancies, the root mean square difference was 5% in HSE06 and DD-PBE0, 10% in r²SCAN and 14% in HISS. ", "lab_check": "We found no measured barrier or rate that is known to be this defect's, so these values are unchecked. Models of films' anneals and transistors' drift that were built on like calculations have missed their tests against measurements.", "cell": {"atoms": "In60 Zn12 O102", "side_Å": 13.24, "film's_density_g/cm³": 6.63}, "site": "cell 5, site 156 (In3), an O that was chosen at random, apart from its cell's others", "charges": [{"charge": "+2", "start": {"vacant_O_site_in_the_perfect_film,_which_isn't_the_chosen_one": {"its_metals_(and_how_many_O_each_has)": "In at 2.13 Å (5 O), Zn at 2.15 Å (4 O), In at 2.17 Å (5 O), In at 2.27 Å (6 O)", "Bader_charge_e": -1.28, "electron's_potential_energy_over_the_mean_at_O_eV": -0.07}}, "search": "37 relaxations at neighbouring places, 118 NEBs and 133 saddles, after pooling with another search in this cell", "hops": [{"hop": "the vacancy moves", "saddles_on_the_way": 2, "at_the_highest": "a rearrangement on the way", "film's_change": {"furthest_move": "O by 1.59 Å", "move_over_0.5_Å": "8 O and 3 In", "bonds_broken": "5 In–O and 1 Zn–O", "bonds_made": "5 In–O and 2 Zn–O"}, "saddle": {"its_unstable_mode_moves_most": "O", "moving_O's_metals": "In at 2.03 Å (5 O), In at 2.06 Å (5 O)", "atoms_within_3.5_Å_of_the_moving_O_xyz": "O 0.00 0.00 0.00; In -1.68 -1.11 0.26; In 1.77 -0.23 -1.03; O 2.01 1.85 -0.74; In -1.95 1.99 -0.81; O -2.73 0.60 0.81; Zn 0.75 2.88 0.41; In 0.56 -0.43 3.01; O -1.32 -1.30 2.48; O -1.07 2.75 0.97; O -1.07 -3.11 0.21; O 2.30 -2.26 -0.83; O 1.38 -0.13 -3.11", "imaginary_wavenumber_cm⁻¹": 131}, "end": {"metals_about_the_emptied_site": "In4"}, "end_over_the_start_eV": {"r²SCAN": 0.22, "HSE06": 0.38, "DD-PBE0": 0.37, "HISS": 0.55, "HSE06, relaxed": 0.35}, "barrier_eV": {"r²SCAN": 0.67, "HSE06": 0.71, "DD-PBE0": 0.71, "HISS": 0.81, "HSE06, relaxed": 0.7}, "barrier's_range_across_methods": {"eV": 0.14, "percent_of_their_mean": 19}, "zero-point_change_eV": -0.03, "rates": {"100 °C": {"prefactor_THz": 19.0, "log10_of_the_rate_per_second": {"r²SCAN": 4.2, "HSE06": 3.7, "DD-PBE0": 3.7, "HISS": 2.4, "HSE06, relaxed": 3.9}, "range_in_decades": 1.9}, "250 °C": {"prefactor_THz": 18.0, "log10_of_the_rate_per_second": {"r²SCAN": 6.8, "HSE06": 6.5, "DD-PBE0": 6.4, "HISS": 5.5, "HSE06, relaxed": 6.5}, "range_in_decades": 1.3}, "400 °C": {"prefactor_THz": 17.0, "log10_of_the_rate_per_second": {"r²SCAN": 8.2, "HSE06": 8.0, "DD-PBE0": 7.9, "HISS": 7.2, "HSE06, relaxed": 8.0}, "range_in_decades": 1.0}}}, {"hop": "the vacancy moves", "saddles_on_the_way": 1, "film's_change": {"furthest_move": "O by 1.83 Å", "move_over_0.5_Å": "5 O and 1 In", "bonds_broken": "3 In–O", "bonds_made": "4 In–O"}, "saddle": {"its_unstable_mode_moves_most": "O", "moving_O's_metals": "In at 1.97 Å (5 O), In at 2.03 Å (5 O)", "atoms_within_3.5_Å_of_the_moving_O_xyz": "O 0.00 0.00 0.00; In -0.24 1.65 -1.06; In -1.10 -1.25 1.17; O -0.07 -0.56 2.85; O -0.83 -2.78 -0.24; O -2.63 0.96 -1.08; Zn 1.77 -0.47 2.45; O -0.54 0.82 -3.05; O 1.92 2.45 -0.83; In -1.98 -0.65 -2.50; In 0.40 -2.77 -1.90; O 2.77 1.04 1.69; In -0.84 1.41 3.08", "imaginary_wavenumber_cm⁻¹": 107}, "end": {"metals_about_the_emptied_site": "In3"}, "end_over_the_start_eV": {"r²SCAN": 0.55, "HSE06": 0.63, "DD-PBE0": 0.63, "HISS": 0.77}, "barrier_eV": {"r²SCAN": 0.92, "HSE06": 0.97, "DD-PBE0": 0.97, "HISS": 1.1, "HSE06, relaxed": 0.96}, "barrier's_range_across_methods": {"eV": 0.18, "percent_of_their_mean": 18}, "zero-point_change_eV": -0.01, "rates": {"100 °C": {"prefactor_THz": 4.0, "log10_of_the_rate_per_second": {"r²SCAN": 0.2, "HSE06": -0.5, "DD-PBE0": -0.5, "HISS": -2.2, "HSE06, relaxed": -0.3}, "range_in_decades": 2.4}, "250 °C": {"prefactor_THz": 3.9, "log10_of_the_rate_per_second": {"r²SCAN": 3.7, "HSE06": 3.3, "DD-PBE0": 3.2, "HISS": 2.0, "HSE06, relaxed": 3.4}, "range_in_decades": 1.7}, "400 °C": {"prefactor_THz": 3.8, "log10_of_the_rate_per_second": {"r²SCAN": 5.7, "HSE06": 5.3, "DD-PBE0": 5.3, "HISS": 4.4, "HSE06, relaxed": 5.4}, "range_in_decades": 1.3}}, "notes": ["At the end, relaxing in HSE06 led to another structure, with a move of 0.7 Å, so that has no value."]}, {"hop": "the vacancy moves", "saddles_on_the_way": 2, "film's_change": {"furthest_move": "O by 2.59 Å", "move_over_0.5_Å": "6 O, 1 Zn and 1 In", "bonds_broken": "7 In–O and 1 Zn–O", "bonds_made": "7 In–O and 1 Zn–O"}, "saddle": {"its_unstable_mode_moves_most": "O", "moving_O's_metals": "In at 2.10 Å (5 O), In at 2.27 Å (6 O), In at 2.44 Å (6 O)", "atoms_within_3.5_Å_of_the_moving_O_xyz": "O 0.00 0.00 0.00; In 1.41 1.49 -0.45; In 0.65 -1.47 -1.60; In -1.49 0.48 1.87; In 0.55 -2.00 1.79; O 0.37 -0.13 2.74; O 1.91 0.22 -2.13; O -1.79 -1.73 1.62; In -1.93 2.09 -0.94; O 0.23 -2.99 0.02; O -0.05 2.62 -1.53; O -1.32 -2.07 -1.96; O -2.93 0.36 -1.27; O 2.78 1.38 1.19; O -1.93 2.48 1.11", "imaginary_wavenumber_cm⁻¹": 76}, "end": {"metals_about_the_emptied_site": "In3"}, "end_over_the_start_eV": {"r²SCAN": 0.89, "HSE06": 0.94, "DD-PBE0": 0.94, "HISS": 1.01, "HSE06, relaxed": 0.95}, "barrier_eV": {"r²SCAN": 1.08, "HSE06": 1.17, "DD-PBE0": 1.17, "HISS": 1.31, "HSE06, relaxed": 1.16}, "barrier's_range_across_methods": {"eV": 0.23, "percent_of_their_mean": 20}, "zero-point_change_eV": -0.07, "other_saddles_that_slow_it": [{"over_r²SCAN's_highest_eV": {"r²SCAN": -0.11, "HSE06": -0.14, "DD-PBE0": -0.14, "HISS": -0.13}, "imaginary_wavenumber_cm⁻¹": 63, "zero-point_change_eV": -0.06, "prefactor_THz": {"100 °C": 440.0, "250 °C": 380.0, "400 °C": 360.0}}], "rates": {"100 °C": {"prefactor_THz": 990.0, "log10_of_the_rate_per_second": {"r²SCAN": 0.4, "HSE06": -0.9, "DD-PBE0": -0.8, "HISS": -2.7, "HSE06, relaxed": -0.7}, "range_in_decades": 3.2}, "250 °C": {"prefactor_THz": 830.0, "log10_of_the_rate_per_second": {"r²SCAN": 4.5, "HSE06": 3.6, "DD-PBE0": 3.6, "HISS": 2.3, "HSE06, relaxed": 3.7}, "range_in_decades": 2.2}, "400 °C": {"prefactor_THz": 780.0, "log10_of_the_rate_per_second": {"r²SCAN": 6.7, "HSE06": 6.0, "DD-PBE0": 6.1, "HISS": 5.0, "HSE06, relaxed": 6.1}, "range_in_decades": 1.7}}, "notes": ["Its rates count the other saddle given too, while the barrier and the prefactor beside them are those of r²SCAN's highest alone. A height over it is from single points at both saddles, as the search left them, with spin tested only at a narrow gap. Relaxed HSE06 takes HSE06's."]}, {"hop": "the vacancy moves", "saddles_on_the_way": 2, "film's_change": {"furthest_move": "O by 1.64 Å", "move_over_0.5_Å": "7 O and 1 In", "bonds_broken": "5 In–O", "bonds_made": "5 In–O"}, "saddle": {"its_unstable_mode_moves_most": "O", "moving_O's_metals": "Zn at 1.90 Å (4 O), In at 2.03 Å (5 O)", "atoms_within_3.5_Å_of_the_moving_O_xyz": "O 0.00 0.00 0.00; Zn -0.20 1.27 1.40; In 0.87 -1.80 -0.35; In -2.73 0.53 -0.13; O 0.84 2.71 0.40; O 0.34 -1.67 -2.42; O -0.37 -2.72 1.21; O -2.08 1.30 1.75; In 2.43 -0.15 1.91; In 2.37 1.93 -0.90; O 2.87 -0.11 -1.46; O 1.14 1.25 2.86; O 2.78 -1.83 0.68; O -2.25 2.52 -0.60", "imaginary_wavenumber_cm⁻¹": 149}, "end": {"metals_about_the_emptied_site": "In3Zn"}, "end_over_the_start_eV": {"r²SCAN": 0.98, "HSE06": 1.01, "DD-PBE0": 1.02, "HISS": 1.06, "HSE06, relaxed": 1.0}, "barrier_eV": {"r²SCAN": 1.14, "HSE06": 1.18, "DD-PBE0": 1.18, "HISS": 1.22, "HSE06, relaxed": 1.17}, "barrier's_range_across_methods": {"eV": 0.08, "percent_of_their_mean": 7}, "zero-point_change_eV": -0.01, "rates": {"100 °C": {"prefactor_THz": 14.0, "log10_of_the_rate_per_second": {"r²SCAN": -2.3, "HSE06": -2.8, "DD-PBE0": -2.8, "HISS": -3.4, "HSE06, relaxed": -2.6}, "range_in_decades": 1.1}, "250 °C": {"prefactor_THz": 15.0, "log10_of_the_rate_per_second": {"r²SCAN": 2.2, "HSE06": 1.8, "DD-PBE0": 1.8, "HISS": 1.4, "HSE06, relaxed": 1.9}, "range_in_decades": 0.8}, "400 °C": {"prefactor_THz": 15.0, "log10_of_the_rate_per_second": {"r²SCAN": 4.6, "HSE06": 4.3, "DD-PBE0": 4.3, "HISS": 4.0, "HSE06, relaxed": 4.5}, "range_in_decades": 0.6}}}]}, {"charge": "0", "start": {"vacant_O_site_in_the_perfect_film": {"its_metals_(and_how_many_O_each_has)": "In at 2.03 Å (5 O), In at 2.11 Å (5 O), In at 2.17 Å (6 O)", "Bader_charge_e": -1.26, "electron's_potential_energy_over_the_mean_at_O_eV": 0.19}, "trapped_electrons": {"of_the_highest_filled_level": "In with 4 O has 24% (and gains 0.67 e), In with 4 O has 13% (and gains 0.37 e)", "closest_of_those_metals": "In–In at 3.01 Å, against 3.59 in the perfect film"}}, "search": "14 relaxations at neighbouring places, 15 NEBs and 16 saddles", "ionising": "It can give electrons to the conduction band. In r²SCAN the lowest such way found has its top 0.16 eV over the start. That is only an upper bound, and has no rate, since the band lies well over its true edge at this k-point.", "hops": "None with a converged saddle and its electrons trapped all the way was found within about 3.5 eV, which doesn't show that there is none.", "notes": ["Its first way out only rearranged the O about it, while its electrons stayed on the same two metals. The search went on past such minima, and counted them as its own site."]}], "note_on_the_runs": "A run of rough relaxations has up to four, with the time of all and the steps of the longest.", "run_times": ["rough r²SCAN relaxations of a search, in our DFT code, 11 runs (173 atoms): 146 to 726 s each on 8 vCPUs (AMD EPYC).", "rough r²SCAN bands, with their saddles and descents, in our DFT code, 133 runs (173 atoms): 89 to 3,112 s each on 8 vCPUs (AMD EPYC, Intel Xeon).", "rough r²SCAN relaxations of a search, in our DFT code, 6 runs (173 atoms): 608 to 1,388 s each on 4 vCPUs (AMD EPYC, Intel Xeon).", "a rough r²SCAN saddle and its descents, in our DFT code (173 atoms): 320 s on 4 vCPUs (AMD EPYC).", "r²SCAN saddle search and single point, in our DFT code, 5 runs (173 atoms): 212 to 532 s each on 8 vCPUs (AMD EPYC, AMD EPYC 9755, Intel Xeon).", "single points in HSE06, DD-PBE0, HISS, with the search for lower states, in our DFT code, 8 runs (173 atoms): 40 to 50 s each on one H100.", "HSE06 saddle search and single point, in our DFT code, 4 runs (173 atoms): 30 to 46 s each on one H100.", "r²SCAN relaxation and single point, in our DFT code, 4 runs (173 atoms): 189 to 464 s each on 8 vCPUs (AMD EPYC, Intel Xeon).", "HSE06 relaxation and single point, in our DFT code, 4 runs (173 atoms): 25 to 30 s each on one H100.", "the whole cell's rough r²SCAN force constants, by finite differences, in our DFT code, 6 runs (173 atoms): 194 to 234 s each on one H100.", "single points in r²SCAN, HSE06, DD-PBE0, HISS, with the search for lower states, in our DFT code, 2 runs (173 atoms): 50 to 52 s each on one H100."]}